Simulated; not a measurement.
{"film": "amorphous InGaZnO₄", "defect": "one added O", "series": "Added O atoms in amorphous InGaZnO₄, from site to site", "method": "Plane-wave PAW DFT in our DFT code, at the one k-point (¼, ¼, ¼) and at the film's own fixed lattice. r²SCAN found the structures, with the middle of a smooth cutoff at 330 eV in the searches and then at 540 eV. HSE06, DD-PBE0 and HISS are single points at those structures, at 510 eV. DD-PBE0 has 1/ε∞ = 0.276 of exact exchange, by the film's calculated ε∞, and HISS is a double range-separated hybrid. An even number of electrons was relaxed without spin, and then tested for a lower magnetic state in r²SCAN, but in the hybrids only at a peroxide's saddles with a narrow gap. \"HSE06, relaxed\" is no single point, but has each structure converged again in HSE06. At each charge DFT relaxed starting structures about the site. Where a first round of those gave a form of the wanted sort, with an even number of electrons, a learned potential proposed more. The lowest form of that sort was taken, which needn't be the lowest in the cell. Where hops were searched, it then settled, step by step, into any lower minimum that it reaches with its charge kept, either over less than 0.2 eV or, if that minimum is no hop away, by a way no higher than its lowest hop. The film wasn't annealed about it. At −2 the added O is an oxide ion like the rest, and is taken to be the one that is left over when all O are matched to the perfect film's sites by the least movement. At 0 two O are bonded, as a peroxide. The first starts lay within about 3.5 Å of the chosen O, and were followed wherever they relaxed to. The charge −1, which has one hole within 4.2 Å of the added O, was searched from their forms. A single hole counts as trapped if two atoms have at least 0.45 of its spin in r²SCAN, by Hirshfeld's moments. r²SCAN tends to spread a hole, and to distort the film too little about it. It may find none where a hybrid would, and the hybrids' single points may bind one too weakly. That, or a missed form, would make the correlation energy U too low. So a hole was also relaxed in HSE06 directly, with the metals pushed back from one O near the defect, and the spin set there. It began from r²SCAN's lowest minimum, or from the form with no hole, and r²SCAN's starts may include its result. In \"HSE06, relaxed\", levels and comparisons between sites take the lower of the two forms, unless that hole went over 4.2 Å away. Where it's over 0.1 eV the lower, those comparisons leave out the other methods' values that involve this charge, as a film's means always do. They leave out those values in every method where HSE06's hole didn't stay at the defect, and r²SCAN's lies over 0.2 eV above one that spread or went elsewhere. A hop moves the defect by over 1.5 Å, or changes which anions are bonded to each other. It keeps its charge all the way, and in r²SCAN has a barrier back of at least 0.15 eV. Ways on which the charge leaves for a band weren't aimed at, and don't count. An oxide ion often moves by pushing on the next, so any O within 3 Å of it may make that move. But where the spare's own place moves no more than 1.5 Å, it's called a rearrangement, and isn't ranked among the ion's hops. A peroxide's paths were searched without spin, so a lower one on which its two holes part would be missed. A hop's barrier is r²SCAN's highest saddle over the start, with no zero-point energy or correction for images. Where it has several, those within 0.1 eV of that one were tested too, and some lower ones, as where its prefactor is large. So was every saddle at which a peroxide's bond is over 1.6 Å long, or shared with a third O, as the hybrids raise those. Its rate adds the waiting time over any of them that lengthens the wait by a quarter or more in some method. An untested one may still be the slowest. A rate is along that one way, and counts no time in any minimum but the start. A hop's end may fall further. A single hop may be undone, so these aren't the activation energies of diffusion. Climbing-image nudged elastic bands (NEBs) ran towards the likeliest neighbouring minima. A saddle was sought at each hump, and any that converged was relaxed down both sides, until saddles, or NEBs with no hump, joined the two ends, or a few rounds had run. The lowest hops found are given, with each sort of end in turn. Rates are from harmonic transition-state theory with quantum modes and no thermal expansion, times Skodje and Truhlar's tunnelling factor for a parabolic barrier. A prefactor is one saddle's rate divided by exp(−barrier/kT), so it includes the zero-point energy, which the barrier leaves out. Every method's rate has r²SCAN's prefactor, in which any other mode within 15 cm⁻¹ of zero counts as 15. The modes are the whole cell's, at the lower cutoff. Structures and charges are r²SCAN's. A way that was still unjoined after a few rounds of NEBs was dropped, unless those put it under every joined hop, in which case more were run. In, Ga and Zn count as bonded to O, F or N within 2.65, 2.35 and 2.5 Å, and to Cl within 0.35 more. Two anions are bonded within 2.1 Å, or 2.3 with Cl. A metal's count of O leaves out an added O₂. Its bond to O is broken or made if it passes that length by 0.15 Å on both sides.", "film's_making": "The film is modelled by 8 cubic, periodic and stoichiometric cells of 168 atoms, with no surface and no hydrogen of their own. A learned potential cooled each from a melt, at 10 K/ps from 1,900 to 700 K, at no pressure. r²SCAN relaxed the cells to zero pressure, though a cube keeps a shear stress of about 1 GPa, and aged them: it put a vacancy (neutral, and +2) or a proton at each O, or a hydride beside each metal atom, relaxed, undid that and relaxed again, and kept any form that was over 0.04 eV lower with no O–O or metal–metal bond. A wider search can still find lower ones. A sputtered or ALD film isn't made so, and its structure may differ.", "known_errors": "At 14 sites of seven such defects in two compositions, r²SCAN's search was repeated with about twice the starts and paths. Two, of F and Cl in an O's place, found lower starts and hadn't ended. Of the others' 14 lowest barriers, eight stayed within 0.05 eV, and six fell, by 3 to 23%, so a lower hop is often missed. Converged again in cells four times as large, in r²SCAN at the lower cutoff, 13 barriers moved by 0.06 eV (root mean square; 4% of their mean), and one of them by about 20%. Another, which moves 26 atoms, didn't converge there. At the same structures, 94 r²SCAN barriers, none of them O₂'s, differed in VASP by 0.05 eV (root mean square; 4% of their mean), and the oxide ion's by 9%. Against the RPA at the same structures, 131 barriers of F, Cl, N₂ and the oxide ion differed by 8% in r²SCAN, 4% in HSE06, 5% in DD-PBE0 and 14% in HISS (root mean squares, over their mean of 1.3 eV). But 31 of a peroxide were on average 5% under the RPA's in r²SCAN, and 28% over it in HSE06, 33% in DD-PBE0 and 55% in HISS. These defects' prefactors weren't tested, and nor was the harmonic approximation.", "lab_check": "We know of no measured barrier or rate that is surely this defect's, so these values are unchecked.", "cell": {"atoms": "In24 Ga24 Zn24 O96", "side_Å": 12.84, "film's_density_g/cm³": 5.84}, "site": "cell 5, site 96, an O that was chosen at random, apart from its cell's others", "charges": [{"charge": "−2", "start": {"it_is": "an oxide ion", "its_anions": [{"atom": "O", "its_metals_(and_how_many_O_each_has)": "Ga at 1.81 Å (4 O), Zn at 1.90 Å (4 O), Zn at 1.96 Å (4 O)", "Bader_charge_e": -1.32}]}, "other_charges'_lowest_forms,_with_electrons_at_the_conduction_edge": {"0": {"away_Å": 2.9, "over_this_start,_with_that_move_but_no_barrier_eV": {"r²SCAN": 2.23, "HSE06": 2.61, "DD-PBE0": 3.42, "HISS": 3.48, "HSE06, relaxed": 2.66}}, "−1": {"away_Å": 0.2, "over_this_start,_with_that_move_but_no_barrier_eV": {"r²SCAN": 0.98, "HSE06": 1.39, "DD-PBE0": 1.8, "HISS": 1.88, "HSE06, relaxed": 1.41}}}, "search": "43 relaxations at neighbouring places, 35 NEBs and 41 saddles, some of which may be the same, with some steps of its lowest way taken from another search in this cell, whose relaxations and NEBs aren't in these counts", "hops": [{"hop": "the spare oxide ion moves on", "the_spare's_place_moves,_whichever_O_takes_it,_by_Å": 4.13, "saddles_on_the_way": 3, "film's_change": {"furthest_move": "O by 1.57 Å", "move_over_0.5_Å": "9 O, 3 In and 2 Zn", "bonds_broken": "3 In–O, 1 Ga–O and 2 Zn–O", "bonds_made": "5 In–O, 1 Ga–O and 3 Zn–O"}, "saddle": {"its_unstable_mode_moves_most": "O", "moving_O's_metals": "Ga at 1.85 Å (4 O), Zn at 1.87 Å (4 O)", "atoms_within_3.5_Å_of_the_moving_O_xyz": "O 0.00 0.00 0.00; Ga 1.77 -0.49 0.20; Zn -1.26 -1.29 -0.49; Ga -0.37 1.43 -2.09; O 2.29 1.28 -0.05; In 0.73 2.59 0.58; O -1.06 2.49 -0.57; O -1.71 0.72 2.21; O 2.05 -1.89 -1.04; O -0.16 -0.10 -2.97; O -2.97 -0.02 -0.64; Zn -1.54 -1.19 2.43; In -2.61 1.61 0.63; O 2.41 -1.34 1.71; O -0.91 -2.78 -1.63; In 0.84 -1.84 -2.80; O -2.49 -2.19 0.99", "imaginary_wavenumber_cm⁻¹": 105}, "end": {"it_is": "an oxide ion", "its_anions": [{"atom": "O", "its_metals_(and_how_many_O_each_has)": "Ga at 1.91 Å (4 O), In at 2.07 Å (6 O), In at 2.27 Å (5 O)", "Bader_charge_e": -1.29}]}, "end_over_the_start_eV": {"r²SCAN": 0.81, "HSE06": 0.91, "DD-PBE0": 0.95, "HISS": 1.12, "HSE06, relaxed": 0.91}, "barrier_eV": {"r²SCAN": 0.98, "HSE06": 1.01, "DD-PBE0": 1.04, "HISS": 1.15, "HSE06, relaxed": 1.0}, "barrier's_range_across_methods": {"eV": 0.17, "percent_of_their_mean": 16}, "zero-point_change_eV": -0.05, "other_saddles_that_slow_it": [{"over_r²SCAN's_highest_eV": {"r²SCAN": -0.05, "HSE06": 0.01, "DD-PBE0": 0.02, "HISS": 0.09}, "imaginary_wavenumber_cm⁻¹": 60, "zero-point_change_eV": -0.08, "prefactor_THz": {"100 °C": 290.0, "250 °C": 230.0, "400 °C": 200.0}}], "rates": {"100 °C": {"prefactor_THz": 310.0, "log10_of_the_rate_per_second": {"r²SCAN": 1.2, "HSE06": 0.4, "DD-PBE0": 0.0, "HISS": -2.3, "HSE06, relaxed": 0.6}, "range_in_decades": 3.4}, "250 °C": {"prefactor_THz": 280.0, "log10_of_the_rate_per_second": {"r²SCAN": 4.9, "HSE06": 4.3, "DD-PBE0": 4.0, "HISS": 2.4, "HSE06, relaxed": 4.4}, "range_in_decades": 2.5}, "400 °C": {"prefactor_THz": 260.0, "log10_of_the_rate_per_second": {"r²SCAN": 6.9, "HSE06": 6.4, "DD-PBE0": 6.2, "HISS": 5.0, "HSE06, relaxed": 6.5}, "range_in_decades": 1.9}}, "notes": ["Its rates count the other saddle given too, while the barrier and the prefactor beside them are those of r²SCAN's highest alone. A height over it is from single points at both saddles, as the search left them, with spin tested only at a narrow gap. Relaxed HSE06 takes HSE06's.", "Much of the cell rearranges on the way, so its barrier and prefactor may depend strongly on the cell's size."]}, {"hop": "the spare oxide ion moves on", "the_spare's_place_moves,_whichever_O_takes_it,_by_Å": 5.91, "saddles_on_the_way": 1, "film's_change": {"furthest_move": "O by 2.61 Å", "move_over_0.5_Å": "5 O, 1 Ga and 1 In", "bonds_broken": "3 In–O, 1 Ga–O and 3 Zn–O", "bonds_made": "3 In–O, 1 Ga–O and 5 Zn–O"}, "saddle": {"its_unstable_mode_moves_most": "O", "moving_O's_metals": "Ga at 1.85 Å (4 O), In at 2.09 Å (5 O), Ga at 2.11 Å (5 O)", "atoms_within_3.5_Å_of_the_moving_O_xyz": "O 0.00 0.00 0.00; Ga 1.30 -1.28 0.33; In -0.31 1.80 1.02; Ga -1.26 0.60 -1.58; O -2.09 1.67 -0.19; Zn 1.85 1.55 -1.28; O -1.48 -1.16 -1.99; O 0.08 1.66 -2.27; O 2.83 -0.33 -0.12; O 1.03 -2.79 -0.75; O 1.02 3.08 -0.01; O 1.46 -2.16 1.96; O 0.07 1.36 2.98; Zn -2.51 -2.07 -0.59; O -2.53 -0.15 2.37", "imaginary_wavenumber_cm⁻¹": 120}, "end": {"it_is": "an oxide ion", "its_anions": [{"atom": "O", "its_metals_(and_how_many_O_each_has)": "Zn at 1.92 Å (4 O), Ga at 1.92 Å (5 O), In at 2.13 Å (5 O)", "Bader_charge_e": -1.31}]}, "end_over_the_start_eV": {"r²SCAN": 1.1, "HSE06": 1.19, "DD-PBE0": 1.22, "HISS": 1.4, "HSE06, relaxed": 1.19}, "barrier_eV": {"r²SCAN": 1.41, "HSE06": 1.53, "DD-PBE0": 1.58, "HISS": 1.84, "HSE06, relaxed": 1.53}, "barrier's_range_across_methods": {"eV": 0.43, "percent_of_their_mean": 27}, "zero-point_change_eV": -0.08, "rates": {"100 °C": {"prefactor_THz": 320.0, "log10_of_the_rate_per_second": {"r²SCAN": -4.5, "HSE06": -6.2, "DD-PBE0": -6.8, "HISS": -10.3, "HSE06, relaxed": -6.2}, "range_in_decades": 5.8}, "250 °C": {"prefactor_THz": 230.0, "log10_of_the_rate_per_second": {"r²SCAN": 0.8, "HSE06": -0.4, "DD-PBE0": -0.9, "HISS": -3.4, "HSE06, relaxed": -0.4}, "range_in_decades": 4.1}, "400 °C": {"prefactor_THz": 200.0, "log10_of_the_rate_per_second": {"r²SCAN": 3.7, "HSE06": 2.8, "DD-PBE0": 2.5, "HISS": 0.5, "HSE06, relaxed": 2.8}, "range_in_decades": 3.2}}}], "barriers_of_the_other_hops_that_were_found,_in_r²SCAN_at_the_lower_cutoff_eV": [1.44, 1.52, 1.96, 2.67], "notes": ["While its hops were searched, it settled 0.08 eV under the first search's lowest form, in r²SCAN, and they start from there.", "In r²SCAN, another charge's lowest form lies under the top of every hop that was found, so it may sooner change its charge. Doing so in place may take more."]}, {"charge": "0", "start": {"it_is": "a peroxide ion", "bonds": ["O–O at 1.496 Å"], "its_anions": [{"atom": "O", "its_metals_(and_how_many_O_each_has)": "Ga at 1.86 Å (4 O), Ga at 2.25 Å (5 O)", "Bader_charge_e": -0.74}, {"atom": "O", "its_metals_(and_how_many_O_each_has)": "Zn at 1.92 Å (4 O)", "Bader_charge_e": -0.67}]}, "other_charges'_lowest_forms,_with_electrons_at_the_conduction_edge": {"−1": {"away_Å": 2.8, "over_this_start,_with_that_move_but_no_barrier_eV": {"r²SCAN": -1.25, "HSE06": -1.22, "DD-PBE0": -1.62, "HISS": -1.6, "HSE06, relaxed": -1.25}}, "−2": {"away_Å": 2.9, "over_this_start,_with_that_move_but_no_barrier_eV": {"r²SCAN": -2.23, "HSE06": -2.61, "DD-PBE0": -3.42, "HISS": -3.48, "HSE06, relaxed": -2.66}}}, "search": "36 relaxations at neighbouring places, 24 NEBs and 36 saddles, some of which may be the same", "hops": [{"hop": "the O–O bond passes to another pair of O", "saddles_on_the_way": 2, "film's_change": {"furthest_move": "O by 2.01 Å", "move_over_0.5_Å": "3 O", "bonds_broken": "1 Ga–O", "bonds_made": "1 In–O, 1 Ga–O and 1 Zn–O"}, "saddle": {"its_unstable_mode_moves_most": "O", "bonds": ["O–O at 2.056 Å", "O–O at 1.789 Å"], "its_anions": [{"atom": "O", "its_metals_(and_how_many_O_each_has)": "Ga at 1.91 Å (4 O), Ga at 1.98 Å (5 O)", "Bader_charge_e": -0.74}, {"atom": "O", "its_metals_(and_how_many_O_each_has)": "Zn at 1.94 Å (5 O), Zn at 2.05 Å (5 O), In at 2.25 Å (6 O)", "Bader_charge_e": -1.1}, {"atom": "O", "its_metals_(and_how_many_O_each_has)": "Zn at 1.92 Å (4 O), Ga at 2.01 Å (5 O)", "Bader_charge_e": -0.91}], "moving_O's_metals": "Ga at 1.91 Å (4 O), Ga at 1.98 Å (5 O)", "atoms_within_3.5_Å_of_the_moving_O_xyz": "O 0.00 0.00 0.00; O -1.07 1.29 -0.62; Ga 0.97 -0.64 -1.51; Ga 0.27 1.79 0.80; O 1.09 -1.46 0.96; Zn -0.64 -2.17 1.47; Zn -2.05 0.10 -1.76; O -0.54 -1.13 -2.48; O 0.54 1.14 2.49; O 1.71 0.88 -2.16; O -2.09 -0.65 2.09; O 1.79 2.56 0.07; O -2.87 -1.67 -0.72; In 1.46 -0.64 3.02; O 2.21 -2.08 -1.56; Zn -1.26 0.81 3.14", "imaginary_wavenumber_cm⁻¹": 245}, "end": {"it_is": "a peroxide ion", "bonds": ["O–O at 1.466 Å"], "its_anions": [{"atom": "O", "its_metals_(and_how_many_O_each_has)": "Ga at 1.87 Å (4 O), Ga at 2.14 Å (5 O)", "Bader_charge_e": -0.73}, {"atom": "O", "its_metals_(and_how_many_O_each_has)": "Zn at 2.00 Å (5 O), Zn at 2.32 Å (5 O), In at 2.36 Å (6 O)", "Bader_charge_e": -0.68}]}, "end_over_the_start_eV": {"r²SCAN": -0.49, "HSE06": -0.5, "DD-PBE0": -0.5, "HISS": -0.47, "HSE06, relaxed": -0.5}, "barrier_eV": {"r²SCAN": 0.77, "HSE06": 1.17, "DD-PBE0": 1.24, "HISS": 1.55, "HSE06, relaxed": 1.2}, "barrier's_range_across_methods": {"eV": 0.78, "percent_of_their_mean": 66}, "zero-point_change_eV": -0.06, "rates": {"100 °C": {"prefactor_THz": 79.0, "log10_of_the_rate_per_second": {"r²SCAN": 3.5, "HSE06": -1.9, "DD-PBE0": -2.9, "HISS": -7.1, "HSE06, relaxed": -2.3}, "range_in_decades": 10.6}, "250 °C": {"prefactor_THz": 60.0, "log10_of_the_rate_per_second": {"r²SCAN": 6.3, "HSE06": 2.5, "DD-PBE0": 1.8, "HISS": -1.2, "HSE06, relaxed": 2.3}, "range_in_decades": 7.5}, "400 °C": {"prefactor_THz": 54.0, "log10_of_the_rate_per_second": {"r²SCAN": 8.0, "HSE06": 5.0, "DD-PBE0": 4.4, "HISS": 2.1, "HSE06, relaxed": 4.8}, "range_in_decades": 5.8}}}], "barriers_of_the_other_hops_that_were_found,_in_r²SCAN_at_the_lower_cutoff_eV": [0.86, 0.92, 1.04, 1.12, 1.31, 1.75, 2.47], "notes": ["r²SCAN's search also met a minimum 0.49 eV under the start, with the defect 3.0 Å away and 3 of the atoms moved by over 0.5 Å.", "In r²SCAN, HSE06, DD-PBE0, HISS and relaxed HSE06, another charge's lowest form lies under the top of every hop that was found, so it may sooner change its charge in a film that has free electrons. Doing so in place may take more."]}], "note_on_the_runs": "A run of rough relaxations has up to four, with the time of all and the steps of the longest.", "run_times": ["rough r²SCAN relaxations of a search, in our DFT code, 21 runs (169 atoms): 268 to 2,913 s each on 4 vCPUs (AMD EPYC, Intel Xeon).", "rough r²SCAN bands, with their saddles and descents, in our DFT code, 59 runs (169 atoms): 242 to 14,142 s each on 4 vCPUs (AMD EPYC, AMD EPYC 9755, Intel Xeon).", "r²SCAN saddle search and single point, in our DFT code, 3 runs (169 atoms): 253 to 391 s each on 8 vCPUs (AMD EPYC, AMD EPYC 9755, Intel Xeon).", "single points in HSE06, DD-PBE0, HISS, with the search for lower states, in our DFT code, 6 runs (169 atoms): 38 to 52 s each on one H100.", "HSE06 saddle search and single point, in our DFT code, 3 runs (169 atoms): 27 to 39 s each on one H100.", "r²SCAN relaxation and single point, in our DFT code, 3 runs (169 atoms): 182 to 261 s each on 8 vCPUs (AMD EPYC, AMD EPYC 9755, Intel Xeon).", "HSE06 relaxation and single point, in our DFT code, 3 runs (169 atoms): 22 to 31 s each on one H100.", "the whole cell's rough r²SCAN force constants, by finite differences, in our DFT code, 6 runs (169 atoms): 168 to 265 s each on one H100.", "single points in r²SCAN, HSE06, DD-PBE0, HISS, with the search for lower states, in our DFT code, 2 runs (169 atoms): 40 s each on one H100."]}